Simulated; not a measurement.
{"formula": "Ti4Pt2O", "space_group": "Fd-3m", "property": "Bader charges", "method": {"name": "r²SCAN, with Bader's analysis of the density", "program": "our DFT code", "known_error": "In our tests on over 100 crystals, our DFT code's and VASP's mean charges of an element differed by 0.01 e in the median, and by about 0.3 e at most, in perchlorates, where our DFT code's match a calculation with all the electrons."}, "notes": ["Sites are numbered by element in the order of the structure's list, and are given only where an element's atoms differ by 0.05 e or more.", "A Bader charge is not an oxidation state: in a salt it's usually smaller, and in an alloy it also counts how the atoms share the space.", "Our own script averages the atoms' charges, and gives any maximum of the density on a bond between two like atoms of a non-metal or metalloid to those atoms.", "Electrons between the atoms, as in an electride, count as an atom's unless the density has a maximum there.", "The values leave out spin–orbit coupling."], "caution": "The crystal's structure or ground state is in some doubt; see the notes after the results.", "structure": {"origin_choice": 2, "cell": {"a": 11.692}, "sites": [["Ti", "16c", 0, 0, 0], ["Ti", "48f", 0.4426, 0.125, 0.125], ["Pt", "32e", 0.2169, 0.2169, 0.2169], ["O", "16d", 0.5, 0.5, 0.5]], "relaxed_in": "r²SCAN", "starting_structure": "a guess, made by putting other elements into another crystal's structure, and relaxing or resizing it with learned potentials"}, "values": {"mean_charges_e": {"Ti": 1.45, "Pt": -2.18, "O": -1.45}, "charges_of_unlike_sites_e": {"Ti1": 1.5, "Ti2": 1.44}, "mean_basin_volumes_Å3": {"Ti": 10.1, "Pt": 24.5, "O": 10.5}}, "ground_state": {"method": "r²SCAN", "program": "our DFT code", "energy_above_hull_meV_per_atom": 0, "magnetic_order": "ferromagnetic", "kind_of_order_is_decided_in_this_method": false}, "notes_on_the_results": {"notes": ["The remaining notes are on the crystal's structure and ground state.", "The magnetic order is undecided, since the lowest states are too close to rank with confidence. DFT often gives a metal weak moments that the real one lacks, so this one's may not be real."]}, "run_times": {"this_property": ["Our DFT code, r²SCAN single point with Bader charges (28 atoms, 6×6×6 k-mesh, spin-polarised): 50 s on 16 vCPUs (Intel Xeon)."]}}